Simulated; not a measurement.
{"material": "P6₃/mmc Cd(10-11) on F-43m CdS(110)", "family": "metals on semiconductors and insulators", "design": {"substrate": "CdS F-43m", "film": "Cd", "fit": 1}, "method": "One abrupt interface between two stoichiometric slabs in vacuum, at 0 K, with the film strained to the substrate. Indices are on the axes of each space group's standard setting. Each crystal was relaxed beforehand in r²SCAN+rVV10 in VASP. The learned potential PET-MAD ranked its faces and endings, and with D3 chose the arrangement, and but for magnetic metals and some other magnets set the film's thinning and inner displacements and each slab's far face, which DFT holds as they are. r²SCAN+rVV10 in our DFT code (PAW, 480 eV, dipole correction) relaxed up to 6 Å on each side of the interface, and the same atoms of each slab alone, for up to three pairs of endings. The values are those of the pair with the highest work of separation less the cost of its two cuts, which is the potential's less what the bare slabs gain in DFT. Band edges are those of the unstrained bulk crystals in HSE06, plus any spin–orbit shift from r²SCAN in VASP, lined up by the atoms' potentials in each slab's middle, and followed to the interface along any field there.", "check_against_measurements": {"summary": "The barriers were compared with published measurements on 249 pairs, whatever face was measured and with a pair's two barriers related by its measured gap, and were 0.45 eV off for electrons and 0.53 for holes (root mean square), with the largest misses on wide gaps. Their differences between two substrates under one metal beat predicting none, though for electrons only narrowly without the gaps of over 5 eV, but those between two metals on one substrate didn't: they were 0.44 eV off against 0.38, though 70% of those measured at 0.2 eV or more had the right sign. The works were compared with those of 62 pairs, mostly from liquid drops on ceramics or glass and then raised by 28% (the median by which the solid metals' calculated surface energies exceed their liquids' measured surface tensions), and were 0.76 J/m² too high on average, most of all on nitrides, SiC and diamond, and their differences were worse than predicting none (1.04 against 0.54 J/m²). The dipole is unchecked. Where two metals' barriers were calculated to differ by 0.65 eV or more, the measured difference was typically a third of that, so a ranking of metals is the calculation's, and may not hold in real contacts. The 25 electron barriers that were calculated at 0.6 eV or less, with 1.5 eV or more for holes, were 0.5 eV too low on average. About a fifth of the library was added after this comparison: most of its magnets, ordered alloys and semimetals, every crystal of over 24 atoms, and those with Pr, Nd or a noble gas. Eleven electron barriers with those metals, seven of them Cr's, were then 0.77 eV off, or 0.43 without Cr on BN, which was 2.2 eV too low. Three more were stopped unfinished.", "properties": {"electron barrier": {"bar": "missed, with an error in a change of substrate of 0.63 eV, against a bar of 0.40 and 1.31 for predicting no change", "least_change_taken_as_resolved": "0.65 eV"}, "hole barrier": {"bar": "missed, with an error in a change of substrate of 0.80 eV, against a bar of 0.40 and 1.71 for predicting no change", "least_change_taken_as_resolved": "0.8 eV"}}, "failed": {"a barrier's change between two metals on one substrate": "an error of 0.44 eV, against a bar of 0.40 and 0.38 for predicting no change", "work of separation": "an error in a change of 1.04 J/m², against a bar of 0.45 and 0.54 for predicting no change"}}, "known_limit": "Against measurements of liquid metals on crystals with a gap, this method's works of separation did worse than predicting no change. They are those of ideal, clean faces, and can be many times the measured ones, above all on diamond, SiC and nitrides. Our DFT code often warns that a k-mesh, which is shifted off Γ, lacks the crystal's symmetry. For 107 bulk crystals with that warning, the HSE06 gaps were within 0.1 eV of VASP's. Its effect on the slabs is untested.", "warnings": ["Nothing tests how far the two crystals would react in time, or whether this interface could be grown. Other faces, endings or oxygen contents can give very different values."], "caution": "Some of these results are doubtful; see the notes after them.", "substrate": {"formula": "CdS", "space_group": "F-43m", "lattice_lengths_A": [5.862, 5.862, 5.862], "face": "(110)", "cells_in_the_ending": 1, "outer_planes_before_relaxing": "CdS, CdS at 2.1 Å", "on_the_relaxed_bare_face": "each element's outermost atom lies at a depth of 0.0 Å for S and 0.7 Å for Cd", "hse06_gap_eV": 2.11, "r2scan_rvv10_gap_without_spin_orbit_coupling_eV": 1.5, "spin_orbit_coupling_included": true, "bare_ionisation_energy_eV": 6.69, "bare_electron_affinity_eV": 4.58}, "film": {"formula": "Cd", "space_group": "P6_3/mmc", "lattice_lengths_A": [2.981, 2.981, 5.549], "face": "(10-11)", "cells_in_the_ending": 1, "outer_planes_before_relaxing": "Cd, Cd at 0.4 Å, Cd at 2.3 Å, Cd at 2.7 Å", "note": "The lattice lengths are the unstrained crystal's, and the bare levels the strained film's.", "bare_work_function_eV": 4.16}, "fit": "4 cells of Cd(10-11) on 3 of CdS(110), with [1-210] along [001], in 72.9 Å² and 106 atoms; the film is strained by +1.6% and −1.7% in the plane and +0.5% along its normal", "values": {"electron_barrier_eV": 0.3, "hole_barrier_eV": 1.81, "work_of_separation_J_per_m2": 0.68, "shortest_distance_across_A": 2.64, "interface_dipole_eV": -0.72}, "standard_errors": {"electron_barrier_eV": 0.2, "hole_barrier_eV": 0.2, "interface_dipole_eV": 0.2}, "definitions": {"electron_barrier_eV": "The substrate's conduction edge less the Fermi level.", "hole_barrier_eV": "The Fermi level less the substrate's valence edge.", "work_of_separation_J_per_m2": "The energy to part the interface into two relaxed slabs, with the film still strained.", "shortest_distance_across_A": "The shortest distance between an atom of the substrate and one of the film.", "interface_dipole_eV": "How far joining raises the film's levels against the substrate's, from where a common vacuum level puts them.", "standard_errors": "Rough allowances for tied endings, a field in a slab, charge in r²SCAN's bands or a semimetal's gap on the k-mesh. They aren't statistical, and leave out the method's own error."}, "search": ["the learned potential PET-MAD, with D3's dispersion, relaxed 32 placings of 2 pairs of endings, and has a work of separation of 0.70 J/m² for this one", "CdS ends, before relaxing and in one cell of its face, in CdS, CdS at 2.1 Å", "Cd ends, before relaxing and in one cell of its face, in Cd, Cd at 0.4 Å, Cd at 2.3 Å, Cd at 2.7 Å"], "other_endings": ["in the same DFT with Cd ending in Cd, Cd at 2.0 Å, Cd at 2.3 Å, which ranks 0.05 J/m² behind: electron barrier 0.34 eV, hole barrier 1.77 eV, dipole −0.94 eV and work of separation 0.64 J/m², with a bare work function of 3.98 eV for Cd and Cd–S nearest across (its joined cell's furthest atom, of Cd, moved 2.06 Å; less sure, for a rearranged joined cell, a rearranged bare slab and a slab that may have changed form)"], "bonding": "shortest distance across 2.64 Å (Cd–S, the film's atom first); contacts within 1.17 times their covalent radii and 0.7 Å of both atoms' shortest: Cd–S 5.5 per nm² at 2.64–2.87 Å, Cd–Cd 11.0 per nm² at 2.83–3.13 Å", "structure": {"cell_A": [[0.0, 5.862, 0.0], [-12.435, 0.0, 0.0], [0.0, 0.0, 46.08]], "symbols": "Cd S Cd S Cd S Cd S Cd S Cd S Cd S Cd S Cd S Cd S Cd S Cd S Cd S Cd S Cd S Cd S Cd S Cd S Cd S Cd S Cd S Cd S Cd S Cd S Cd S Cd S Cd S Cd S Cd S Cd S Cd S Cd S Cd S Cd Cd Cd Cd Cd Cd Cd Cd Cd Cd Cd Cd Cd Cd Cd Cd Cd Cd Cd Cd Cd Cd Cd Cd Cd Cd Cd Cd Cd Cd Cd Cd Cd Cd Cd Cd Cd Cd Cd Cd", "substrate_atoms": 66, "positions_from_the_learned_potential_A": [[-8.28, 0.44, 7.18], [-6.21, 1.59, 6.53], [-6.21, 2.96, 8.63], [-8.28, 4.42, 8.8], [-8.29, 0.05, 10.86], [-6.21, 1.51, 10.77], [-6.22, 2.93, 12.87], [-8.29, 4.4, 12.87], [-8.29, 0.0, 14.95], [-6.22, 1.47, 14.95], [-6.22, 2.93, 17.02], [-8.29, 4.4, 17.02], [-8.29, 0.0, 19.09], [-6.22, 1.47, 19.09], [-6.22, 2.93, 21.16], [-8.29, 4.4, 21.16], [-8.31, 0.02, 23.21], [-6.22, 1.44, 23.19], [-6.25, 2.94, 25.21], [-8.32, 4.39, 25.27], [-8.32, 5.69, 27.42], [-6.29, 1.4, 27.22], [-4.14, 0.44, 7.18], [-2.06, 1.59, 6.53], [-2.07, 2.96, 8.63], [-4.14, 4.42, 8.8], [-4.14, 0.05, 10.86], [-2.07, 1.51, 10.77], [-2.07, 2.93, 12.87], [-4.15, 4.4, 12.87], [-4.15, 0.0, 14.95], [-2.07, 1.47, 14.95], [-2.07, 2.93, 17.02], [-4.15, 4.4, 17.02], [-4.15, 0.0, 19.09], [-2.07, 1.47, 19.09], [-2.07, 2.93, 21.16], [-4.15, 4.4, 21.16], [-4.11, 0.02, 23.2], [-2.05, 1.48, 23.25], [-2.02, 2.96, 25.32], [-4.14, 4.34, 25.22], [-4.18, 5.79, 27.22], [-2.07, 1.47, 27.35], [-12.43, 0.44, 7.18], [-10.36, 1.59, 6.53], [-10.36, 2.96, 8.63], [-12.43, 4.42, 8.8], [-12.43, 0.05, 10.86], [-10.36, 1.51, 10.77], [-10.36, 2.93, 12.87], [0.0, 4.4, 12.87], [0.0, 0.0, 14.95], [-10.36, 1.47, 14.95], [-10.36, 2.93, 17.02], [0.0, 4.4, 17.02], [0.0, 0.0, 19.09], [-10.36, 1.47, 19.09], [-10.36, 2.93, 21.16], [0.0, 4.4, 21.16], [-0.01, 5.84, 23.24], [-10.38, 1.47, 23.24], [-10.38, 2.92, 25.29], [-12.4, 4.46, 25.4], [-0.02, 5.8, 27.54], [-10.29, 1.55, 27.44], [-1.78, 5.74, 39.55], [-5.21, 5.73, 39.13], [-3.17, 4.28, 37.15], [-0.26, 5.74, 36.66], [-4.29, 5.74, 34.72], [-1.41, 4.29, 34.32], [-5.57, 4.15, 32.42], [-2.61, 5.77, 32.01], [-0.46, 4.14, 29.91], [-4.0, 4.37, 29.71], [-8.0, 1.34, 39.55], [-11.43, 1.33, 39.13], [-9.39, 5.75, 37.15], [-6.47, 1.34, 36.66], [-10.51, 1.35, 34.72], [-7.64, 5.76, 34.28], [-11.76, 5.7, 32.51], [-8.48, 1.47, 31.55], [-6.92, 5.21, 30.0], [-10.32, 5.74, 29.81], [-1.78, 2.81, 39.55], [-5.21, 2.8, 39.13], [-3.17, 1.35, 37.15], [-0.26, 2.81, 36.66], [-4.29, 2.81, 34.72], [-1.38, 1.39, 34.27], [-5.45, 1.22, 32.28], [-2.54, 2.91, 31.97], [-0.53, 1.28, 30.25], [-3.46, 1.46, 29.63], [-8.0, 4.27, 39.55], [-11.43, 4.26, 39.13], [-9.39, 2.82, 37.15], [-6.47, 4.27, 36.66], [-10.51, 4.28, 34.72], [-7.64, 2.76, 34.24], [-11.39, 2.75, 32.19], [-8.95, 4.35, 32.08], [-6.26, 2.38, 29.63], [-9.16, 3.19, 29.14]], "relaxed_positions_A": [[-8.28, 0.44, 7.18], [-6.21, 1.59, 6.53], [-6.21, 2.96, 8.63], [-8.28, 4.42, 8.8], [-8.29, 0.05, 10.86], [-6.21, 1.51, 10.77], [-6.22, 2.93, 12.87], [-8.29, 4.4, 12.87], [-8.29, 0.0, 14.95], [-6.22, 1.47, 14.95], [-6.22, 2.93, 17.02], [-8.29, 4.4, 17.02], [-8.29, 0.0, 19.09], [-6.22, 1.47, 19.09], [-6.22, 2.93, 21.16], [-8.29, 4.4, 21.16], [-8.3, 0.01, 23.22], [-6.22, 1.43, 23.19], [-6.25, 2.91, 25.23], [-8.32, 4.37, 25.26], [-8.31, 5.63, 27.45], [-6.28, 1.36, 27.21], [-4.14, 0.44, 7.18], [-2.06, 1.59, 6.53], [-2.07, 2.96, 8.63], [-4.14, 4.42, 8.8], [-4.14, 0.05, 10.86], [-2.07, 1.51, 10.77], [-2.07, 2.93, 12.87], [-4.15, 4.4, 12.87], [-4.15, 0.0, 14.95], [-2.07, 1.47, 14.95], [-2.07, 2.93, 17.02], [-4.15, 4.4, 17.02], [-4.15, 0.0, 19.09], [-2.07, 1.47, 19.09], [-2.07, 2.93, 21.16], [-4.15, 4.4, 21.16], [-4.11, 0.02, 23.21], [-2.05, 1.48, 23.25], [-2.02, 2.94, 25.34], [-4.15, 4.32, 25.21], [-4.16, 5.73, 27.27], [-2.05, 1.44, 27.37], [-12.43, 0.44, 7.18], [-10.36, 1.59, 6.53], [-10.36, 2.96, 8.63], [-12.43, 4.42, 8.8], [-12.43, 0.05, 10.86], [-10.36, 1.51, 10.77], [-10.36, 2.93, 12.87], [0.0, 4.4, 12.87], [0.0, 0.0, 14.95], [-10.36, 1.47, 14.95], [-10.36, 2.93, 17.02], [0.0, 4.4, 17.02], [0.0, 0.0, 19.09], [-10.36, 1.47, 19.09], [-10.36, 2.93, 21.16], [0.0, 4.4, 21.16], [-0.01, 5.84, 23.25], [-10.38, 1.45, 23.23], [-10.37, 2.89, 25.3], [-12.39, 4.42, 25.37], [-0.01, 5.76, 27.53], [-10.26, 1.54, 27.47], [-1.83, 5.75, 39.6], [-5.26, 5.74, 39.19], [-3.22, 4.3, 37.2], [-0.3, 5.75, 36.72], [-4.34, 5.76, 34.77], [-1.53, 4.3, 34.4], [-5.5, 4.19, 32.42], [-2.56, 5.75, 32.0], [-0.52, 4.21, 29.96], [-3.86, 4.3, 29.7], [-8.05, 1.36, 39.6], [-11.48, 1.34, 39.19], [-9.44, 5.76, 37.2], [-6.52, 1.36, 36.72], [-10.56, 1.36, 34.77], [-7.69, 5.78, 34.27], [-11.82, 5.71, 32.54], [-8.45, 1.48, 31.55], [-6.76, 5.35, 29.99], [-10.35, 5.76, 29.82], [-1.83, 2.82, 39.6], [-5.26, 2.81, 39.19], [-3.22, 1.37, 37.2], [-0.3, 2.82, 36.72], [-4.34, 2.83, 34.77], [-1.41, 1.41, 34.31], [-5.49, 1.26, 32.3], [-2.54, 2.87, 32.0], [-0.57, 1.35, 30.18], [-3.56, 1.41, 29.66], [-8.05, 4.29, 39.6], [-11.48, 4.28, 39.19], [-9.44, 2.83, 37.2], [-6.52, 4.29, 36.72], [-10.56, 4.29, 34.77], [-7.65, 2.79, 34.24], [-11.42, 2.76, 32.2], [-8.96, 4.38, 32.05], [-6.26, 2.5, 29.59], [-9.16, 3.23, 29.16]], "largest_force_eV_per_A": 0.018}, "notes_on_the_results": {"warnings": ["The Fermi level has reached r²SCAN's own conduction band, whose carriers hold it back, so the barriers are less sure. The edges are read just behind the relaxed atoms."]}, "run_times": ["structure search with the learned potential PET-MAD and D3 (106 atoms): 169 s on 16 vCPUs (AMD EPYC).", "r²SCAN+rVV10 potentials and edges of a bulk crystal in our DFT code (2 atoms): 13 s on 16 vCPUs (Intel Xeon).", "HSE06 band edges of a bulk crystal in our DFT code (2 atoms): 7 s on 16 vCPUs (Intel Xeon).", "r²SCAN+rVV10 relaxation of a slab in our DFT code, 5 runs (40 to 106 atoms): 43 to 439 s each on 16 vCPUs (AMD EPYC, Intel Xeon).", "r²SCAN+rVV10 single point of a slab in our DFT code, 4 runs (40 to 106 atoms): 51 to 299 s each on 16 vCPUs (AMD EPYC, Intel Xeon).", "r²SCAN+rVV10 single point of a slab in our DFT code (106 atoms): 309 s on 60 vCPUs (Intel Xeon)."]}